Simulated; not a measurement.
{"formula": "Li2CeCl6", "space_group": "P-31c", "property": "Bader charges", "method": {"name": "r²SCAN+rVV10, with Bader's analysis of the density", "program": "our DFT code", "known_error": "In our tests on over 100 crystals, our DFT code's and VASP's mean charges of an element differed by 0.01 e in the median, and by about 0.3 e at most, in perchlorates, where our DFT code's match a calculation with all the electrons."}, "notes": ["A Bader charge is not an oxidation state: in a salt it's usually smaller, and in an alloy it also counts how the atoms share the space.", "Our own script averages the atoms' charges, and gives any maximum of the density on a bond between two like atoms of a non-metal or metalloid to those atoms.", "The remaining notes are on the crystal's structure and ground state.", "The gap of a halide in r²SCAN+rVV10 is typically 25 to 35% too narrow, by our tests."], "values": {"mean_charges_e": {"Li": 0.91, "Ce": 2.21, "Cl": -0.67}, "mean_basin_volumes_Å3": {"Li": 3.7, "Ce": 17.5, "Cl": 31.6}}, "structure": {"cell": {"a": 6.517, "c": 11.685}, "sites": [["Li", "2a", 0, 0, 0.25], ["Li", "2c", "1/3", "2/3", 0.25], ["Ce", "2d", "2/3", "1/3", 0.25], ["Cl", "12i", 0.007, 0.3333, 0.1294]], "relaxed_in": "r²SCAN+rVV10", "starting_structure": "a guess, made by putting other elements into another crystal's structure, and relaxing or resizing it with learned potentials"}, "ground_state": {"method": "r²SCAN+rVV10", "program": "our DFT code", "energy_above_hull_meV_per_atom": 19, "magnetic_order": "none"}, "run_times": {"this_property": ["Our DFT code, r²SCAN+rVV10 single point with Bader charges (18 atoms, 144 k-points): 21 s on 16 vCPUs (AMD EPYC)."]}}